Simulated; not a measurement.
{"material": "Fd-3m NdMg₂(111) on Pnma GdAlO₃(110)", "family": "metals on semiconductors and insulators", "design": {"substrate": "GdAlO3", "film": "NdMg2", "fit": 1}, "method": "One abrupt interface between two stoichiometric slabs in vacuum, at 0 K, with the film strained to the substrate. Indices are on the axes of each space group's standard setting. Each crystal was relaxed beforehand in r²SCAN+rVV10 in VASP. The learned potential PET-MAD ranked its faces and endings, and with D3 chose the arrangement, and but for magnetic metals and some other magnets set the film's thinning and inner displacements and each slab's far face, which DFT holds as they are. r²SCAN+rVV10 in our DFT code (PAW, 480 eV, dipole correction) relaxed up to 6 Å on each side of the interface, and the same atoms of each slab alone, for up to three pairs of endings. The values are those of the pair with the highest work of separation less the cost of its two cuts, which is the potential's less what the bare slabs gain in DFT. Band edges are those of the unstrained bulk crystals in HSE06, plus any spin–orbit shift from r²SCAN in VASP, lined up by the atoms' potentials in each slab's middle, and followed to the interface along any field there.", "check_against_measurements": {"summary": "The barriers were compared with published measurements on 249 pairs, whatever face was measured and with a pair's two barriers related by its measured gap, and were 0.45 eV off for electrons and 0.53 for holes (root mean square), with the largest misses on wide gaps. Their differences between two substrates under one metal beat predicting none, though for electrons only narrowly without the gaps of over 5 eV, but those between two metals on one substrate didn't: they were 0.44 eV off against 0.38, though 70% of those measured at 0.2 eV or more had the right sign. The works were compared with those of 62 pairs, mostly from liquid drops on ceramics or glass and then raised by 28% (the median by which the solid metals' calculated surface energies exceed their liquids' measured surface tensions), and were 0.76 J/m² too high on average, most of all on nitrides, SiC and diamond, and their differences were worse than predicting none (1.04 against 0.54 J/m²). The dipole is unchecked. Where two metals' barriers were calculated to differ by 0.65 eV or more, the measured difference was typically a third of that, so a ranking of metals is the calculation's, and may not hold in real contacts. The 25 electron barriers that were calculated at 0.6 eV or less, with 1.5 eV or more for holes, were 0.5 eV too low on average. About a fifth of the library was added after this comparison: most of its magnets, ordered alloys and semimetals, every crystal of over 24 atoms, and those with Pr, Nd or a noble gas. Eleven electron barriers with those metals, seven of them Cr's, were then 0.77 eV off, or 0.43 without Cr on BN, which was 2.2 eV too low. Three more were stopped unfinished.", "properties": {"electron barrier": {"bar": "missed, with an error in a change of substrate of 0.63 eV, against a bar of 0.40 and 1.31 for predicting no change", "least_change_taken_as_resolved": "0.65 eV"}, "hole barrier": {"bar": "missed, with an error in a change of substrate of 0.80 eV, against a bar of 0.40 and 1.71 for predicting no change", "least_change_taken_as_resolved": "0.8 eV"}}, "failed": {"a barrier's change between two metals on one substrate": "an error of 0.44 eV, against a bar of 0.40 and 0.38 for predicting no change", "work of separation": "an error in a change of 1.04 J/m², against a bar of 0.45 and 0.54 for predicting no change"}}, "known_limit": "Against measurements of liquid metals on crystals with a gap, this method's works of separation did worse than predicting no change. They are those of ideal, clean faces, and can be many times the measured ones, above all on diamond, SiC and nitrides. Where our DFT code holds a lanthanide's 4f shell in the core, it uses pslibrary's PAW files with an added f projector. That projector was set by agreement with VASP, so a repeat in VASP isn't wholly independent.", "warnings": ["The 4f electrons of Nd and Gd are held in the core, as for a trivalent atom, by pslibrary's PAW files with an added f projector that was set by agreement with VASP.", "Nothing tests how far the two crystals would react in time, or whether this interface could be grown. Other faces, endings or oxygen contents can give very different values."], "caution": "Some of these results are doubtful; see the notes after them.", "substrate": {"formula": "GdAlO3", "space_group": "Pnma", "lattice_lengths_A": [5.278, 7.403, 5.214], "face": "(110)", "cells_in_the_ending": 1, "outer_planes_before_relaxing": "GdO₂, O at 0.4 Å, Al₂ at 1.1 Å, GdO₂ at 2.0 Å (the cut goes through a plane of Gd₂O₅, and leaves it partly filled, with GdO₂)", "on_the_relaxed_bare_face": "each element's outermost atom lies at a depth of 0.0 Å for O, 0.1 Å for Gd and 1.0 Å for Al", "hse06_gap_eV": 6.84, "r2scan_rvv10_gap_without_spin_orbit_coupling_eV": 5.81, "spin_orbit_coupling_included": true, "bare_ionisation_energy_eV": 7.54, "bare_electron_affinity_eV": 0.7}, "film": {"formula": "NdMg2", "space_group": "Fd-3m", "lattice_lengths_A": [8.653, 8.653, 8.653], "face": "(111)", "cells_in_the_ending": 1, "outer_planes_before_relaxing": "Nd, Mg at 0.6 Å, Nd at 1.2 Å", "on_the_relaxed_bare_face": "each element's outermost atom lies at a depth of 0.0 Å for Nd and 0.3 Å for Mg", "note": "The lattice lengths are the unstrained crystal's, and the bare levels the strained film's.", "bare_work_function_eV": 3.29}, "fit": "3 cells of NdMg₂(111) on 2 of GdAlO₃(110), with [11-2] along [001], in 94.8 Å² and 234 atoms; the film is strained by −0.9% and −1.6% in the plane and +1.0% along its normal", "values": {"electron_barrier_eV": 2.45, "hole_barrier_eV": 4.39, "work_of_separation_J_per_m2": 1.46, "shortest_distance_across_A": 2.11, "interface_dipole_eV": 0.14}, "standard_errors": {}, "definitions": {"electron_barrier_eV": "The substrate's conduction edge less the Fermi level.", "hole_barrier_eV": "The Fermi level less the substrate's valence edge.", "work_of_separation_J_per_m2": "The energy to part the interface into two relaxed slabs, with the film still strained.", "shortest_distance_across_A": "The shortest distance between an atom of the substrate and one of the film.", "interface_dipole_eV": "How far joining raises the film's levels against the substrate's, from where a common vacuum level puts them."}, "search": ["the learned potential PET-MAD, with D3's dispersion, relaxed 64 placings of 4 pairs of endings, and has a work of separation of 1.42 J/m² for this one", "GdAlO₃ ends, before relaxing and in one cell of its face, in GdO₂, O at 0.4 Å, Al₂ at 1.1 Å, GdO₂ at 2.0 Å (the cut goes through a plane of Gd₂O₅, and leaves it partly filled, with GdO₂)", "NdMg₂ ends, before relaxing and in one cell of its face, in Nd, Mg at 0.6 Å, Nd at 1.2 Å", "the potential has no spin, and was given Y in place of Gd and La in place of Nd"], "other_endings": ["in the same DFT with GdAlO₃ ending in GdO₂, O at 0.5 Å, Al₂ at 1.2 Å, GdO₂ at 2.1 Å (the cut goes through a plane of Gd₂O₄, and leaves it partly filled, with GdO₂), which ranks 0.06 J/m² behind: electron barrier 2.07 eV, hole barrier 4.76 eV, dipole +0.63 eV and work of separation 1.44 J/m², with a bare ionisation energy of 7.42 eV for GdAlO₃ and Mg–O nearest across (its joined cell's furthest atom, of O, moved 1.11 Å; less sure, for the start of a reaction or of mixing)", "in the same DFT with NdMg₂ ending in Mg₃, Nd at 1.9 Å, Mg at 2.5 Å, which ranks 0.20 J/m² behind: electron barrier 2.18 eV, hole barrier 4.65 eV, dipole +1.02 eV and work of separation 1.27 J/m², with a bare work function of 3.90 eV for NdMg₂ and Mg–O nearest across (its joined cell's furthest atom, of Mg, moved 1.41 Å; less sure, for a rearranged joined cell and an unsettled relaxation)"], "bonding": "shortest distance across 2.11 Å (Mg–O, the film's atom first); contacts within 1.17 times their covalent radii and 0.7 Å of both atoms' shortest: Mg–O 1.1 per nm² at 2.11 Å, Nd–O 11.6 per nm² at 2.26–3.09 Å, Mg–Gd 2.1 per nm² at 3.19–3.65 Å, Nd–Al 1.1 per nm² at 3.72 Å", "structure": {"cell_A": [[-10.429, 0.0, 0.0], [-5.214, -9.092, 0.0], [0.0, 0.0, 48.0]], "symbols": "O O Gd O Al Al O Gd O O O O Gd O Al Al O Gd O O O O Gd O Al Al O Gd O O O O Gd O Al Al O Gd O O O O Gd O Al Al O Gd O O O O Gd O Al Al O Gd O O O O Gd O Al Al O Gd O O O O Gd O Al Al O Gd O O O O Gd O Al Al O Gd O O O O Gd O Al Al O Gd O O O O Gd O Al Al O Gd O O O O Gd O Al Al O Gd O O O O Gd O Al Al O Gd O O O O Gd O Al Al O Gd O O O O Gd O Al Al O Gd O O O O Gd O Al Al O Gd O O O O Gd O Al Al O Gd O O O O Gd O Al Al O Gd O O Mg Mg Mg Nd Mg Nd Mg Mg Mg Nd Mg Nd Mg Mg Mg Nd Mg Nd Mg Mg Mg Nd Mg Nd Mg Mg Mg Nd Mg Nd Mg Mg Mg Nd Mg Nd Mg Mg Mg Nd Mg Nd Mg Mg Mg Nd Mg Nd Mg Mg Mg Nd Mg Nd", "substrate_atoms": 180, "positions_from_the_learned_potential_A": [[-8.27, -2.66, 7.08], [-6.08, -0.89, 7.31], [-5.16, -2.86, 7.3], [-6.2, -4.9, 7.32], [-10.38, -5.79, 8.39], [-7.61, -1.44, 8.18], [-9.06, -6.9, 8.65], [-10.44, -8.82, 8.99], [-9.81, -4.28, 9.16], [-6.66, -2.56, 9.27], [-9.31, -1.66, 9.25], [-7.45, -9.02, 9.29], [-7.63, -4.53, 9.19], [-6.35, -6.54, 9.51], [-7.9, -7.43, 10.19], [-10.37, -2.88, 10.32], [-9.38, -8.32, 10.99], [-7.89, -1.22, 11.17], [-8.29, -5.84, 11.14], [-6.26, -4.09, 11.31], [-8.91, -3.22, 11.42], [-5.66, -1.46, 11.45], [-5.29, -6.11, 11.58], [-6.76, -8.05, 11.68], [-10.45, -8.99, 12.41], [-7.82, -4.42, 12.36], [-8.94, -0.8, 13.15], [-10.38, -2.81, 13.3], [-10.03, -7.44, 13.41], [-6.7, -5.57, 13.46], [-9.31, -4.86, 13.5], [-7.42, -2.99, 13.55], [-7.77, -7.61, 13.65], [-6.33, -0.53, 13.81], [-7.82, -1.43, 14.55], [-10.43, -5.98, 14.55], [-9.31, -2.33, 15.3], [-7.87, -4.35, 15.45], [-8.22, -8.97, 15.56], [-6.33, -7.1, 15.61], [-8.94, -6.39, 15.65], [-5.61, -4.52, 15.69], [-5.26, -0.05, 15.8], [-6.7, -2.06, 15.96], [-10.43, -2.96, 16.7], [-7.82, -7.51, 16.7], [-8.94, -3.86, 17.45], [-10.38, -5.88, 17.6], [-10.03, -1.41, 17.71], [-6.7, -8.63, 17.76], [-9.31, -7.92, 17.8], [-7.42, -6.05, 17.84], [-7.77, -1.58, 17.95], [-6.33, -3.6, 18.1], [-7.82, -4.5, 18.85], [-10.43, -9.04, 18.85], [-9.31, -5.4, 19.6], [-7.87, -7.41, 19.75], [-8.22, -2.94, 19.86], [-6.33, -1.07, 19.91], [-8.94, -0.36, 19.95], [-5.61, -7.58, 19.99], [-5.26, -3.11, 20.1], [-6.7, -5.13, 20.25], [-10.42, -6.02, 20.99], [-7.83, -1.49, 21.01], [-8.9, -6.94, 21.71], [-10.37, -8.9, 21.84], [-10.03, -4.44, 21.94], [-6.74, -2.68, 22.04], [-9.38, -1.82, 22.1], [-7.4, -0.06, 22.2], [-7.79, -4.69, 22.16], [-6.26, -6.66, 22.4], [-7.79, -7.57, 23.16], [-10.44, -3.03, 23.1], [-9.36, -8.45, 23.9], [-7.94, -1.32, 24.1], [-8.21, -6.01, 24.05], [-6.25, -4.32, 24.19], [-8.9, -3.41, 24.1], [-5.76, -1.64, 24.31], [-5.22, -6.32, 24.42], [-6.65, -8.25, 24.48], [-5.17, -0.1, 25.3], [-7.91, -4.58, 25.11], [-9.08, -0.93, 26.1], [-10.24, -3.05, 26.0], [-9.31, -5.13, 26.22], [-7.43, -3.26, 26.23], [-3.06, -2.66, 7.08], [-0.86, -0.89, 7.31], [-10.37, -2.86, 7.3], [-11.41, -4.9, 7.32], [-5.17, -5.79, 8.39], [-2.4, -1.44, 8.18], [-14.28, -6.9, 8.65], [-5.22, -8.82, 8.99], [-4.59, -4.28, 9.16], [-11.87, -2.56, 9.27], [-4.1, -1.66, 9.25], [-12.66, -9.02, 9.29], [-12.84, -4.53, 9.19], [-11.56, -6.54, 9.51], [-13.11, -7.43, 10.19], [-5.15, -2.88, 10.32], [-14.59, -8.32, 10.99], [-2.68, -1.22, 11.17], [-13.5, -5.84, 11.14], [-11.48, -4.09, 11.31], [-3.69, -3.22, 11.42], [-10.87, -1.46, 11.45], [-10.5, -6.11, 11.58], [-11.98, -8.05, 11.68], [-5.24, -8.99, 12.41], [-2.61, -4.42, 12.36], [-3.73, -0.8, 13.15], [-5.16, -2.81, 13.3], [-4.82, -7.44, 13.41], [-11.92, -5.57, 13.46], [-4.1, -4.86, 13.5], [-2.21, -2.99, 13.55], [-12.99, -7.61, 13.65], [-1.12, -0.53, 13.81], [-2.61, -1.43, 14.55], [-5.21, -5.98, 14.55], [-4.1, -2.33, 15.3], [-2.66, -4.35, 15.45], [-13.43, -8.97, 15.56], [-11.55, -7.1, 15.61], [-3.73, -6.39, 15.65], [-10.83, -4.52, 15.69], [-0.05, -0.05, 15.8], [-1.49, -2.06, 15.96], [-5.21, -2.96, 16.7], [-13.04, -7.51, 16.7], [-3.73, -3.86, 17.45], [-5.16, -5.88, 17.6], [-4.82, -1.41, 17.71], [-11.92, -8.63, 17.76], [-14.53, -7.92, 17.8], [-12.64, -6.05, 17.84], [-2.56, -1.58, 17.95], [-11.55, -3.6, 18.1], [-2.61, -4.5, 18.85], [-5.21, -9.04, 18.85], [-4.1, -5.4, 19.6], [-13.09, -7.41, 19.75], [-3.0, -2.94, 19.86], [-1.12, -1.07, 19.91], [-3.73, -0.36, 19.95], [-10.83, -7.58, 19.99], [-10.48, -3.11, 20.1], [-11.92, -5.13, 20.25], [-5.19, -6.01, 20.99], [-2.62, -1.49, 20.97], [-14.09, -6.92, 21.77], [-5.17, -8.89, 21.86], [-4.74, -4.44, 21.95], [-1.55, -2.65, 22.09], [-4.15, -1.84, 22.1], [-2.2, -0.02, 22.11], [-12.94, -4.71, 22.28], [-11.48, -6.69, 22.47], [-12.98, -7.59, 23.19], [-5.22, -3.04, 23.08], [-14.53, -8.44, 23.95], [-2.67, -1.34, 23.93], [-13.36, -6.05, 24.26], [-11.47, -4.26, 24.28], [-3.65, -3.43, 24.18], [-10.91, -1.63, 24.37], [-10.41, -6.34, 24.54], [-11.94, -8.29, 24.65], [-0.08, -0.04, 25.31], [-2.64, -4.49, 25.32], [-3.79, -1.23, 25.83], [-5.24, -3.07, 25.96], [-4.1, -5.05, 26.33], [-12.36, -3.43, 26.65], [-10.46, -5.68, 40.92], [-7.87, -7.19, 40.92], [-10.46, -8.69, 40.92], [-2.65, -1.13, 39.06], [-9.6, -7.19, 38.41], [-11.34, -4.16, 37.86], [-8.74, -8.71, 35.9], [-11.34, -7.19, 35.9], [-8.73, -5.68, 35.9], [-11.35, -4.17, 33.98], [-2.65, -1.13, 33.37], [-9.6, -7.18, 32.71], [-1.8, -2.64, 30.9], [-4.37, -1.11, 30.88], [-7.02, -8.67, 30.73], [-9.76, -6.94, 28.26], [-6.18, -7.28, 27.96], [-2.62, -1.24, 27.79], [-5.24, -8.71, 40.92], [-7.87, -1.13, 40.92], [-10.46, -2.63, 40.92], [-7.86, -4.16, 39.06], [-9.6, -1.13, 38.41], [-6.12, -7.19, 37.86], [-8.74, -2.65, 35.9], [-0.91, -1.13, 35.9], [-13.95, -8.71, 35.9], [-6.13, -7.2, 33.98], [-7.87, -4.16, 33.37], [-9.62, -1.13, 32.72], [-6.96, -5.76, 30.95], [-9.69, -4.16, 30.97], [-6.96, -2.59, 30.96], [-9.53, -0.96, 28.66], [-6.01, -1.05, 28.43], [-7.87, -4.2, 28.28], [-5.24, -2.65, 40.92], [-2.65, -4.16, 40.92], [-5.25, -5.66, 40.92], [-13.07, -7.19, 39.06], [-4.39, -4.16, 38.41], [-6.12, -1.13, 37.86], [-3.52, -5.68, 35.9], [-6.13, -4.16, 35.9], [-3.52, -2.65, 35.9], [-6.13, -1.13, 33.98], [-13.08, -7.19, 33.37], [-4.4, -4.19, 32.71], [-12.18, -8.67, 30.76], [-4.4, -7.28, 30.72], [-12.22, -5.74, 30.79], [-4.31, -4.49, 28.86], [-11.52, -4.13, 28.49], [-13.15, -7.55, 26.73]], "relaxed_positions_A": [[-8.27, -2.66, 7.08], [-6.08, -0.89, 7.31], [-5.16, -2.86, 7.3], [-6.2, -4.9, 7.32], [-10.38, -5.79, 8.39], [-7.61, -1.44, 8.18], [-9.06, -6.9, 8.65], [-10.44, -8.82, 8.99], [-9.81, -4.28, 9.16], [-6.66, -2.56, 9.27], [-9.31, -1.66, 9.25], [-7.45, -9.02, 9.29], [-7.63, -4.53, 9.19], [-6.35, -6.54, 9.51], [-7.9, -7.43, 10.19], [-10.37, -2.88, 10.32], [-9.38, -8.32, 10.99], [-7.89, -1.22, 11.17], [-8.29, -5.84, 11.14], [-6.26, -4.09, 11.31], [-8.91, -3.22, 11.42], [-5.66, -1.46, 11.45], [-5.29, -6.11, 11.58], [-6.76, -8.05, 11.68], [-10.45, -8.99, 12.41], [-7.82, -4.42, 12.36], [-8.94, -0.8, 13.15], [-10.38, -2.81, 13.3], [-10.03, -7.44, 13.41], [-6.7, -5.57, 13.46], [-9.31, -4.86, 13.5], [-7.42, -2.99, 13.55], [-7.77, -7.61, 13.65], [-6.33, -0.53, 13.81], [-7.82, -1.43, 14.55], [-10.43, -5.98, 14.55], [-9.31, -2.33, 15.3], [-7.87, -4.35, 15.45], [-8.22, -8.97, 15.56], [-6.33, -7.1, 15.61], [-8.94, -6.39, 15.65], [-5.61, -4.52, 15.69], [-5.26, -0.05, 15.8], [-6.7, -2.06, 15.96], [-10.43, -2.96, 16.7], [-7.82, -7.51, 16.7], [-8.94, -3.86, 17.45], [-10.38, -5.88, 17.6], [-10.03, -1.41, 17.71], [-6.7, -8.63, 17.76], [-9.31, -7.92, 17.8], [-7.42, -6.05, 17.84], [-7.77, -1.58, 17.95], [-6.33, -3.6, 18.1], [-7.82, -4.5, 18.85], [-10.43, -9.04, 18.85], [-9.31, -5.4, 19.6], [-7.87, -7.41, 19.75], [-8.22, -2.94, 19.86], [-6.33, -1.07, 19.91], [-8.94, -0.36, 19.95], [-5.61, -7.58, 19.99], [-5.26, -3.11, 20.1], [-6.7, -5.13, 20.25], [-10.43, -6.03, 21.01], [-7.83, -1.48, 21.02], [-8.92, -6.92, 21.74], [-10.37, -8.91, 21.9], [-10.06, -4.45, 21.96], [-6.71, -2.63, 22.04], [-9.35, -1.85, 22.08], [-7.42, -0.03, 22.19], [-7.79, -4.66, 22.18], [-6.29, -6.65, 22.4], [-7.79, -7.55, 23.18], [-10.43, -3.02, 23.1], [-9.33, -8.42, 23.95], [-7.91, -1.33, 24.17], [-8.17, -5.99, 24.09], [-6.26, -4.23, 24.19], [-8.9, -3.42, 24.08], [-5.68, -1.58, 24.29], [-5.26, -6.28, 24.5], [-6.63, -8.26, 24.45], [-5.16, -0.07, 25.33], [-7.88, -4.52, 25.12], [-9.06, -0.86, 26.17], [-10.23, -2.97, 26.02], [-9.25, -5.03, 26.26], [-7.47, -3.11, 26.22], [-3.06, -2.66, 7.08], [-0.86, -0.89, 7.31], [-10.37, -2.86, 7.3], [-11.41, -4.9, 7.32], [-5.17, -5.79, 8.39], [-2.4, -1.44, 8.18], [-14.28, -6.9, 8.65], [-5.22, -8.82, 8.99], [-4.59, -4.28, 9.16], [-11.87, -2.56, 9.27], [-4.1, -1.66, 9.25], [-12.66, -9.02, 9.29], [-12.84, -4.53, 9.19], [-11.56, -6.54, 9.51], [-13.11, -7.43, 10.19], [-5.15, -2.88, 10.32], [-14.59, -8.32, 10.99], [-2.68, -1.22, 11.17], [-13.5, -5.84, 11.14], [-11.48, -4.09, 11.31], [-3.69, -3.22, 11.42], [-10.87, -1.46, 11.45], [-10.5, -6.11, 11.58], [-11.98, -8.05, 11.68], [-5.24, -8.99, 12.41], [-2.61, -4.42, 12.36], [-3.73, -0.8, 13.15], [-5.16, -2.81, 13.3], [-4.82, -7.44, 13.41], [-11.92, -5.57, 13.46], [-4.1, -4.86, 13.5], [-2.21, -2.99, 13.55], [-12.99, -7.61, 13.65], [-1.12, -0.53, 13.81], [-2.61, -1.43, 14.55], [-5.21, -5.98, 14.55], [-4.1, -2.33, 15.3], [-2.66, -4.35, 15.45], [-13.43, -8.97, 15.56], [-11.55, -7.1, 15.61], [-3.73, -6.39, 15.65], [-10.83, -4.52, 15.69], [-0.05, -0.05, 15.8], [-1.49, -2.06, 15.96], [-5.21, -2.96, 16.7], [-13.04, -7.51, 16.7], [-3.73, -3.86, 17.45], [-5.16, -5.88, 17.6], [-4.82, -1.41, 17.71], [-11.92, -8.63, 17.76], [-14.53, -7.92, 17.8], [-12.64, -6.05, 17.84], [-2.56, -1.58, 17.95], [-11.55, -3.6, 18.1], [-2.61, -4.5, 18.85], [-5.21, -9.04, 18.85], [-4.1, -5.4, 19.6], [-13.09, -7.41, 19.75], [-3.0, -2.94, 19.86], [-1.12, -1.07, 19.91], [-3.73, -0.36, 19.95], [-10.83, -7.58, 19.99], [-10.48, -3.11, 20.1], [-11.92, -5.13, 20.25], [-5.19, -6.02, 21.01], [-2.61, -1.48, 20.99], [-14.12, -6.91, 21.78], [-5.18, -8.89, 21.93], [-4.76, -4.45, 21.97], [-1.52, -2.61, 22.09], [-4.11, -1.86, 22.1], [-2.24, 0.0, 22.11], [-12.94, -4.69, 22.3], [-11.5, -6.68, 22.47], [-12.99, -7.57, 23.2], [-5.2, -3.02, 23.09], [-14.5, -8.41, 24.0], [-2.66, -1.32, 24.01], [-13.35, -6.05, 24.27], [-11.47, -4.21, 24.27], [-3.65, -3.43, 24.22], [-10.83, -1.57, 24.32], [-10.4, -6.27, 24.58], [-11.92, -8.26, 24.65], [-0.07, -0.01, 25.35], [-2.61, -4.51, 25.33], [-3.8, -1.16, 25.96], [-5.23, -3.08, 26.0], [-4.03, -5.07, 26.37], [-12.38, -3.36, 26.62], [-10.63, -5.77, 40.84], [-8.04, -7.28, 40.84], [-10.63, -8.78, 40.84], [-2.82, -1.22, 38.98], [-9.77, -7.28, 38.34], [-11.51, -4.25, 37.79], [-8.91, -8.8, 35.82], [-11.51, -7.28, 35.82], [-8.91, -5.77, 35.82], [-11.52, -4.26, 33.9], [-2.82, -1.22, 33.29], [-9.74, -7.28, 32.59], [-1.96, -2.82, 30.85], [-4.51, -1.21, 30.82], [-7.14, -8.79, 30.66], [-9.98, -7.32, 28.54], [-6.3, -7.42, 27.82], [-2.65, -1.48, 27.87], [-5.42, -8.8, 40.84], [-8.04, -1.22, 40.84], [-10.63, -2.72, 40.84], [-8.03, -4.25, 38.98], [-9.77, -1.22, 38.34], [-6.3, -7.28, 37.79], [-8.91, -2.74, 35.82], [-1.08, -1.22, 35.82], [-14.12, -8.8, 35.82], [-6.31, -7.29, 33.9], [-8.04, -4.25, 33.29], [-9.79, -1.28, 32.6], [-7.13, -5.85, 30.88], [-9.81, -4.27, 30.77], [-7.15, -2.71, 30.89], [-9.6, -0.94, 28.68], [-6.16, -1.2, 28.4], [-7.9, -4.33, 28.14], [-5.42, -2.74, 40.84], [-2.83, -4.25, 40.84], [-5.42, -5.75, 40.84], [-13.25, -7.28, 38.98], [-4.56, -4.25, 38.34], [-6.3, -1.22, 37.79], [-3.7, -5.77, 35.82], [-6.3, -4.25, 35.82], [-3.69, -2.74, 35.82], [-6.31, -1.22, 33.9], [-13.25, -7.28, 33.29], [-4.58, -4.27, 32.63], [-12.35, -8.78, 30.72], [-4.56, -7.36, 30.71], [-12.36, -5.84, 30.76], [-4.43, -4.69, 28.79], [-11.63, -4.5, 28.23], [-13.15, -7.56, 26.64]], "largest_force_eV_per_A": 0.095}, "notes_on_the_results": {"warnings": ["GdAlO₃'s bare levels, and so the dipole, are those of its partly filled plane, and may be far from a real surface's. So may the line-up, where the crystals hardly bond.", "Relaxation hadn't settled in the joined cell (0.10 eV/Å)."]}, "run_times": ["structure search with the learned potential PET-MAD and D3 (234 atoms): 1,122 s on 16 vCPUs (AMD EPYC).", "r²SCAN+rVV10 potentials and edges of a bulk crystal in our DFT code (20 atoms): 5 s on 16 vCPUs (AMD EPYC).", "HSE06 band edges of a bulk crystal in our DFT code (20 atoms): 28 s on 16 vCPUs (AMD EPYC).", "r²SCAN+rVV10 relaxation of a slab in our DFT code, 11 runs (180 to 234 atoms): 1,109 to 7,698 s each on 16 vCPUs (Intel Xeon).", "r²SCAN+rVV10 single point of a slab in our DFT code, 3 runs (234 atoms): 2,042 to 2,303 s each on 60 vCPUs (Intel Xeon).", "r²SCAN+rVV10 single point of a slab in our DFT code, 2 runs (180 atoms): 1,194 to 1,453 s each on 16 vCPUs (Intel Xeon).", "r²SCAN+rVV10 relaxation of a slab in our DFT code, 2 runs (54 atoms): 58 to 65 s each on 16 vCPUs (Intel Xeon).", "r²SCAN+rVV10 single point of a slab in our DFT code, 2 runs (54 atoms): 78 to 146 s each on 16 vCPUs (Intel Xeon)."]}